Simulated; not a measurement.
{"formula": "Pd5Si3", "space_group": "C2/c", "property": "Bader charges", "method": {"name": "r²SCAN, with Bader's analysis of the density", "program": "our DFT code", "known_error": "In our tests on over 100 crystals, our DFT code's and VASP's mean charges of an element differed by 0.01 e in the median, and by about 0.3 e at most, in perchlorates, where our DFT code's match a calculation with all the electrons."}, "notes": ["Sites are numbered by element in the order of the structure's list, and are given only where an element's atoms differ by 0.05 e or more.", "A Bader charge is not an oxidation state: in a salt it's usually smaller, and in an alloy it also counts how the atoms share the space.", "Our own script averages the atoms' charges, and gives any maximum of the density on a bond between two like atoms of a non-metal or metalloid to those atoms.", "Electrons between the atoms, as in an electride, count as an atom's unless the density has a maximum there."], "caution": "The crystal's structure or ground state is in some doubt; see the notes after the results.", "structure": {"cell": {"a": 11.597, "b": 7.245, "c": 6.68, "beta": 124.63}, "sites": [["Pd", "4c", 0.25, 0.25, 0], ["Pd", "8f", 0.0745, 0.1648, 0.1405], ["Pd", "8f", 0.1385, 0.4349, 0.5519], ["Si", "4e", 0, 0.6702, 0.25], ["Si", "8f", 0.1853, 0.0982, 0.5767]], "relaxed_in": "r²SCAN", "starting_structure": "a guess, made by putting other elements into another crystal's structure, and relaxing or resizing it with learned potentials"}, "values": {"mean_charges_e": {"Pd": -0.42, "Si": 0.7}, "charges_of_unlike_sites_e": {"Pd1": -0.35, "Pd2": -0.4, "Pd3": -0.48}, "mean_basin_volumes_Å3": {"Pd": 16.1, "Si": 11.7}}, "ground_state": {"method": "r²SCAN", "program": "our DFT code", "energy_above_hull_meV_per_atom": 105, "magnetic_order": "none"}, "notes_on_the_results": {"notes": ["The remaining notes are on the crystal's structure and ground state.", "Another structure of this formula, one built by analogy with a form of Pd₅Pb₃, in space group C2, lies 8 meV per atom below the crystal."]}, "run_times": {"this_property": ["Our DFT code, r²SCAN single point with Bader charges (16 atoms, 392 k-points): 25 s on 16 vCPUs (AMD EPYC)."]}}